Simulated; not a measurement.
{"material": "P6₃/mmc Zr₃Al₃C₅(0001) on P4/nmm PrOI(001)", "family": "metals on semiconductors and insulators", "design": {"substrate": "PrOI", "film": "Zr3Al3C5", "fit": 1}, "method": "One abrupt interface between two stoichiometric slabs in vacuum, at 0 K, with the film strained to the substrate. Indices are on the axes of each space group's standard setting. Each crystal was relaxed beforehand in r²SCAN+rVV10 in VASP. The learned potential PET-MAD ranked its faces and endings, and with D3 chose the arrangement, and but for magnetic metals and some other magnets set the film's thinning and inner displacements and each slab's far face, which DFT holds as they are. r²SCAN+rVV10 in our DFT code (PAW, 480 eV, dipole correction) relaxed up to 6 Å on each side of the interface, and the same atoms of each slab alone, for up to three pairs of endings. The values are those of the pair with the highest work of separation less the cost of its two cuts, which is the potential's less what the bare slabs gain in DFT. Band edges are those of the unstrained bulk crystals in HSE06, plus any spin–orbit shift from r²SCAN in VASP, lined up by the atoms' potentials in each slab's middle, and followed to the interface along any field there.", "check_against_measurements": {"summary": "The barriers were compared with published measurements on 249 pairs, whatever face was measured and with a pair's two barriers related by its measured gap, and were 0.45 eV off for electrons and 0.53 for holes (root mean square), with the largest misses on wide gaps. Their differences between two substrates under one metal beat predicting none, though for electrons only narrowly without the gaps of over 5 eV, but those between two metals on one substrate didn't: they were 0.44 eV off against 0.38, though 70% of those measured at 0.2 eV or more had the right sign. The works were compared with those of 62 pairs, mostly from liquid drops on ceramics or glass and then raised by 28% (the median by which the solid metals' calculated surface energies exceed their liquids' measured surface tensions), and were 0.76 J/m² too high on average, most of all on nitrides, SiC and diamond, and their differences were worse than predicting none (1.04 against 0.54 J/m²). The dipole is unchecked. Where two metals' barriers were calculated to differ by 0.65 eV or more, the measured difference was typically a third of that, so a ranking of metals is the calculation's, and may not hold in real contacts. The 25 electron barriers that were calculated at 0.6 eV or less, with 1.5 eV or more for holes, were 0.5 eV too low on average. About a fifth of the library was added after this comparison: most of its magnets, ordered alloys and semimetals, every crystal of over 24 atoms, and those with Pr, Nd or a noble gas. Eleven electron barriers with those metals, seven of them Cr's, were then 0.77 eV off, or 0.43 without Cr on BN, which was 2.2 eV too low. Three more were stopped unfinished.", "properties": {"electron barrier": {"bar": "missed, with an error in a change of substrate of 0.63 eV, against a bar of 0.40 and 1.31 for predicting no change", "least_change_taken_as_resolved": "0.65 eV"}, "hole barrier": {"bar": "missed, with an error in a change of substrate of 0.80 eV, against a bar of 0.40 and 1.71 for predicting no change", "least_change_taken_as_resolved": "0.8 eV"}}, "failed": {"a barrier's change between two metals on one substrate": "an error of 0.44 eV, against a bar of 0.40 and 0.38 for predicting no change", "work of separation": "an error in a change of 1.04 J/m², against a bar of 0.45 and 0.54 for predicting no change"}}, "known_limit": "Against measurements of liquid metals on crystals with a gap, this method's works of separation did worse than predicting no change. They are those of ideal, clean faces, and can be many times the measured ones, above all on diamond, SiC and nitrides.", "warnings": ["The 4f electrons of Pr are held in the core, as for a trivalent atom, by pslibrary's PAW files with an added f projector that was set by agreement with VASP.", "In real PrOI, 4f levels can lie inside this gap, which may then be narrower by over 1 eV, with a higher valence edge, and neither code has them.", "Nothing tests how far the two crystals would react in time, or whether this interface could be grown. Other faces, endings or oxygen contents can give very different values."], "caution": "Some of these results are doubtful; see the notes after them.", "substrate": {"formula": "PrOI", "space_group": "P4/nmm", "lattice_lengths_A": [4.105, 4.105, 9.232], "face": "(001)", "cells_in_the_ending": 1, "outer_planes_before_relaxing": "I, Pr at 1.9 Å", "on_the_relaxed_bare_face": "each element's outermost atom lies at a depth of 0.0 Å for I, 1.9 Å for Pr and 3.1 Å for O", "hse06_gap_eV": 4.32, "r2scan_rvv10_gap_without_spin_orbit_coupling_eV": 4.03, "spin_orbit_coupling_included": true, "bare_ionisation_energy_eV": 6.76, "bare_electron_affinity_eV": 2.44}, "film": {"formula": "Zr3Al3C5", "space_group": "P6_3/mmc", "lattice_lengths_A": [3.344, 3.344, 27.586], "face": "(0001)", "cells_in_the_ending": 1, "outer_planes_before_relaxing": "Al, C at 0.7 Å, Zr at 2.3 Å", "on_the_relaxed_bare_face": "each element's outermost atom lies at a depth of 0.0 Å for Al, 0.5 Å for C and 2.2 Å for Zr", "note": "The lattice lengths are the unstrained crystal's, and the bare levels the strained film's.", "bare_work_function_eV": 2.79}, "fit": "5 cells of Zr₃Al₃C₅(0001) on 3 of PrOI(001), with [1-100] along [110], in 50.5 Å² and 91 atoms; the film is strained by +4.2% and +0.2% in the plane and −1.1% along its normal", "values": {"electron_barrier_eV": 0.71, "hole_barrier_eV": 3.61, "work_of_separation_J_per_m2": 0.37, "shortest_distance_across_A": 3.03, "interface_dipole_eV": -0.36}, "standard_errors": {}, "definitions": {"electron_barrier_eV": "The substrate's conduction edge less the Fermi level.", "hole_barrier_eV": "The Fermi level less the substrate's valence edge.", "work_of_separation_J_per_m2": "The energy to part the interface into two relaxed slabs, with the film still strained.", "shortest_distance_across_A": "The shortest distance between an atom of the substrate and one of the film.", "interface_dipole_eV": "How far joining raises the film's levels against the substrate's, from where a common vacuum level puts them."}, "search": ["the learned potential PET-MAD, with D3's dispersion, relaxed 32 placings of 2 pairs of endings, and has a work of separation of 0.52 J/m² for this one", "PrOI ends, before relaxing and in one cell of its face, in I, Pr at 1.9 Å", "Zr₃Al₃C₅ ends, before relaxing and in one cell of its face, in Al, C at 0.7 Å, Zr at 2.3 Å", "the potential has no spin, and was given La in place of Pr"], "other_endings": ["in the same DFT with Zr₃Al₃C₅ ending in AlC, Al at 2.0 Å, C at 2.7 Å, which ranks 0.07 J/m² behind: electron barrier 1.93 eV, hole barrier 2.39 eV, dipole +0.28 eV and work of separation 0.27 J/m², with a bare work function of 4.66 eV for Zr₃Al₃C₅ and Al–I nearest across (its joined cell's furthest atom, of Al, moved 0.29 Å)"], "bonding": "shortest distance across 3.03 Å (Al–I, the film's atom first); contacts within 1.17 times their covalent radii and 0.7 Å of both atoms' shortest: Al–I 2.0 per nm² at 3.03 Å", "structure": {"cell_A": [[4.105, 4.105, 0.0], [-8.209, 4.105, 0.0], [0.0, 0.0, 44.8]], "symbols": "I Pr O O Pr I I Pr O O Pr I I Pr O O Pr I I Pr O O Pr I I Pr O O Pr I I Pr O O Pr I Al C Al C Zr C Zr C Zr C Al Al C Al C Zr C Zr C Zr C Al Al C Al C Zr C Zr C Zr C Al Al C Al C Zr C Zr C Zr C Al Al C Al C Zr C Zr C Zr C Al", "substrate_atoms": 36, "positions_from_the_learned_potential_A": [[-2.05, 4.1, 7.21], [-4.1, 6.15, 9.14], [-4.1, 4.1, 10.35], [-2.05, 6.15, 10.35], [-2.05, 4.1, 11.57], [-4.1, 6.16, 13.45], [-2.05, 4.1, 16.57], [-4.1, 6.16, 18.45], [-4.1, 4.11, 19.71], [-2.05, 6.15, 19.71], [-2.05, 4.11, 20.86], [-4.08, 6.17, 22.87], [-6.15, 4.1, 7.21], [0.0, 2.05, 9.14], [-8.2, 4.1, 10.35], [-6.15, 6.15, 10.35], [-6.16, 4.1, 11.57], [-0.0, 2.05, 13.45], [-6.16, 4.1, 16.57], [-0.0, 2.05, 18.45], [-4.11, 8.21, 19.71], [-6.15, 6.16, 19.71], [-6.16, 4.1, 20.85], [0.07, 1.96, 22.9], [2.05, 4.1, 7.21], [0.0, 6.15, 9.14], [0.0, 4.1, 10.35], [-2.05, 2.05, 10.35], [2.05, 4.1, 11.57], [-0.0, 6.16, 13.45], [2.05, 4.1, 16.57], [-0.0, 6.16, 18.45], [0.0, 4.1, 19.73], [-2.05, 2.05, 19.73], [2.06, 4.1, 20.86], [-4.18, 2.11, 22.89], [-2.91, 2.41, 37.59], [-3.48, 4.3, 37.42], [-3.47, 4.31, 35.46], [-2.92, 2.39, 34.59], [-1.56, 3.75, 33.17], [-3.47, 4.3, 31.94], [-2.92, 2.39, 30.56], [-1.56, 3.76, 29.18], [-3.47, 4.31, 27.98], [-2.93, 2.37, 26.28], [-1.56, 3.75, 25.84], [-5.37, 4.87, 37.59], [2.27, 2.66, 37.42], [2.28, 2.67, 35.46], [-5.38, 4.85, 34.59], [-4.03, 6.21, 33.17], [2.28, 2.66, 31.94], [-5.39, 4.85, 30.56], [-4.02, 6.22, 29.16], [2.28, 2.66, 27.98], [-5.42, 4.81, 26.2], [-4.04, 6.2, 25.7], [-2.09, 5.69, 37.59], [-6.76, 3.48, 37.42], [-6.75, 3.49, 35.46], [-2.1, 5.68, 34.59], [-4.85, 2.92, 33.17], [-6.76, 3.48, 31.94], [-2.1, 5.67, 30.56], [-4.85, 2.94, 29.17], [-6.75, 3.49, 27.96], [-2.12, 5.65, 26.23], [-4.84, 2.9, 25.72], [0.37, 3.23, 37.59], [-0.2, 5.12, 37.42], [-0.18, 5.13, 35.46], [0.36, 3.21, 34.59], [1.72, 4.57, 33.17], [-0.19, 5.12, 31.94], [0.36, 3.21, 30.56], [1.73, 4.57, 29.18], [-0.18, 5.14, 27.99], [0.34, 3.21, 26.28], [1.72, 4.57, 25.84], [3.66, 4.05, 37.59], [-1.02, 1.84, 37.42], [-1.0, 1.84, 35.46], [3.65, 4.03, 34.59], [0.9, 1.28, 33.17], [-1.01, 1.84, 31.94], [3.65, 4.03, 30.56], [0.91, 1.29, 29.17], [-0.99, 1.85, 27.99], [3.62, 4.01, 26.24], [0.88, 1.3, 25.72]], "relaxed_positions_A": [[-2.05, 4.1, 7.21], [-4.1, 6.15, 9.14], [-4.1, 4.1, 10.35], [-2.05, 6.15, 10.35], [-2.05, 4.1, 11.57], [-4.1, 6.16, 13.45], [-2.05, 4.1, 16.57], [-4.1, 6.16, 18.45], [-4.1, 4.11, 19.63], [-2.06, 6.15, 19.63], [-2.05, 4.1, 20.82], [-4.1, 6.16, 22.71], [-6.15, 4.1, 7.21], [0.0, 2.05, 9.14], [-8.2, 4.1, 10.35], [-6.15, 6.15, 10.35], [-6.16, 4.1, 11.57], [0.0, 2.05, 13.45], [-6.16, 4.1, 16.57], [0.0, 2.05, 18.45], [-4.11, 8.21, 19.63], [-6.16, 6.16, 19.63], [-6.16, 4.1, 20.79], [0.02, 2.0, 22.68], [2.05, 4.1, 7.21], [0.0, 6.15, 9.14], [0.0, 4.1, 10.35], [-2.05, 2.05, 10.35], [2.05, 4.1, 11.57], [0.0, 6.16, 13.45], [2.05, 4.1, 16.57], [0.0, 6.16, 18.45], [-0.0, 4.1, 19.64], [-2.05, 2.05, 19.64], [2.05, 4.11, 20.82], [-4.15, 2.08, 22.69], [-2.89, 2.44, 37.56], [-3.45, 4.33, 37.38], [-3.44, 4.34, 35.42], [-2.89, 2.42, 34.56], [-1.54, 3.78, 33.13], [-3.45, 4.33, 31.9], [-2.9, 2.4, 30.52], [-1.54, 3.78, 29.14], [-3.42, 4.32, 27.94], [-2.92, 2.38, 26.28], [-1.56, 3.76, 25.68], [-5.35, 4.9, 37.56], [2.29, 2.69, 37.38], [2.3, 2.7, 35.42], [-5.36, 4.88, 34.56], [-4.0, 6.24, 33.13], [2.3, 2.69, 31.9], [-5.36, 4.88, 30.53], [-3.99, 6.24, 29.13], [2.3, 2.71, 27.94], [-5.39, 4.84, 26.2], [-4.01, 6.23, 25.73], [-2.07, 5.72, 37.56], [-6.74, 3.51, 37.38], [-6.73, 3.52, 35.42], [-2.07, 5.71, 34.56], [-4.82, 2.95, 33.13], [-6.73, 3.51, 31.9], [-2.07, 5.68, 30.53], [-4.82, 2.96, 29.13], [-6.72, 3.52, 27.96], [-2.11, 5.67, 26.25], [-4.83, 2.93, 25.74], [0.4, 3.26, 37.56], [-0.17, 5.15, 37.38], [-0.16, 5.16, 35.42], [0.39, 3.24, 34.56], [1.75, 4.6, 33.13], [-0.16, 5.15, 31.9], [0.38, 3.23, 30.52], [1.75, 4.59, 29.14], [-0.15, 5.13, 27.93], [0.36, 3.21, 26.27], [1.74, 4.57, 25.68], [3.68, 4.08, 37.56], [-0.99, 1.87, 37.38], [-0.98, 1.87, 35.42], [3.67, 4.06, 34.56], [0.93, 1.31, 33.13], [-0.98, 1.87, 31.9], [3.66, 4.06, 30.53], [0.94, 1.3, 29.13], [-1.0, 1.87, 27.93], [3.65, 4.02, 26.24], [0.91, 1.3, 25.74]], "largest_force_eV_per_A": 0.021}, "notes_on_the_results": {"warnings": ["Zr₃Al₃C₅ has few states at its Fermi level, which its faces, strain or doping can therefore move, and it's calculated without spin–orbit coupling."]}, "run_times": ["structure search with the learned potential PET-MAD and D3 (91 atoms): 201 s on 16 vCPUs (AMD EPYC).", "r²SCAN+rVV10 potentials and edges of a bulk crystal in our DFT code (6 atoms): 8 s on 16 vCPUs (Intel Xeon).", "HSE06 band edges of a bulk crystal in our DFT code (6 atoms): 26 s on 16 vCPUs (AMD EPYC).", "r²SCAN+rVV10 relaxation of a slab in our DFT code, 5 runs (36 to 91 atoms): 46 to 276 s each on 16 vCPUs (AMD EPYC, Intel Xeon).", "r²SCAN+rVV10 single point of a slab in our DFT code, 2 runs (91 atoms): 614 to 669 s each on 60 vCPUs (Intel Xeon).", "r²SCAN+rVV10 single point of a slab in our DFT code, 3 runs (36 to 55 atoms): 89 to 111 s each on 16 vCPUs (AMD EPYC)."]}